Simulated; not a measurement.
{"series": "Adsorption of the methylsilanes on β-Si₃N₄(0001) with 6.0 NH₂ and 6.0 NH per nm²", "what_changes": "the number of methyl groups", "about": "These values are gathered from the members' own records, and the series may have further members that aren't given here. A pair of members is compared in the methods that have both. The methods disagree on it if two put it in opposite orders, each by more than any stated margin, and it's otherwise too close to tell if one is within that margin. Signs are counted likewise. A percentage is null where the mean size is within the margin. Agreement between methods doesn't show that they're right.", "quantities": [{"quantity": "adsorption energy, in eV", "methods_and_checks": ["Plane-wave PAW DFT, with one adsorbate in a periodic slab's cell. A learned potential proposed the poses, r²SCAN+rVV10 relaxed the best, and the other functionals took its lowest structure, which they relaxed again on metals and left as it was elsewhere, so another form may be lower in them. Each value is for the lowest structure found in which the adsorbate stays whole, counted from the clean slab and the free adsorbate, and is negative for binding. A member that reacted in every start, or in effect in its lowest structure, is missing. Reactions weren't searched for and no barrier was calculated, so a member with no remark on a lower product may be only metastable too. Members can also differ in their cell, as each one's coverage shows, and unlike surfaces in their slab's thickness and in how fully they're ended."], "members": [{"member": "SiH4", "note": "0.7 per nm²; no bond to the surface; its class is unchecked against measurements", "r²SCAN+rVV10": -0.23, "rev-vdW-DF2": -0.18, "RPBE-D3": -0.23, "HSE06-D3": -0.29, "ωB97M-V": -0.27}, {"member": "SiHMe3", "note": "0.7 per nm²; no bond to the surface; its class is unchecked against measurements", "r²SCAN+rVV10": -0.42, "rev-vdW-DF2": -0.36, "RPBE-D3": -0.45, "HSE06-D3": -0.47, "ωB97M-V": -0.44}, {"member": "SiMe4", "note": "0.7 per nm²; no bond to the surface; its class is unchecked against measurements", "r²SCAN+rVV10": -0.42, "rev-vdW-DF2": -0.36, "RPBE-D3": -0.46, "HSE06-D3": -0.48, "ωB97M-V": -0.45}], "agreement": {"margin": 0.05, "all methods": {"on_each_member's_sign": {"agree": 3, "disagree": 0}, "on_each_pair's_order": {"agree": 2, "disagree": 0, "too_close_to_tell": 1}}, "rev-vdW-DF2 against r²SCAN+rVV10": {"on_each_member's_sign": {"agree": 3, "disagree": 0}, "on_each_pair's_order": {"agree": 2, "disagree": 0, "too_close_to_tell": 1}, "mean_difference": 0.0567, "mean_absolute_difference_as_percent_of_the_mean_size": 15.9, "mean_absolute_difference_in_changes_between_members_as_percent_of_their_mean_size": 5.3}, "RPBE-D3 against r²SCAN+rVV10": {"on_each_member's_sign": {"agree": 3, "disagree": 0}, "on_each_pair's_order": {"agree": 2, "disagree": 0, "too_close_to_tell": 1}, "mean_difference": -0.0233, "mean_absolute_difference_as_percent_of_the_mean_size": 6.5, "mean_absolute_difference_in_changes_between_members_as_percent_of_their_mean_size": 21.1}, "HSE06-D3 against r²SCAN+rVV10": {"on_each_member's_sign": {"agree": 3, "disagree": 0}, "on_each_pair's_order": {"agree": 2, "disagree": 0, "too_close_to_tell": 1}, "mean_difference": -0.0567, "mean_absolute_difference_as_percent_of_the_mean_size": 15.9, "mean_absolute_difference_in_changes_between_members_as_percent_of_their_mean_size": 5.3}, "ωB97M-V against r²SCAN+rVV10": {"on_each_member's_sign": {"agree": 3, "disagree": 0}, "on_each_pair's_order": {"agree": 2, "disagree": 0, "too_close_to_tell": 1}, "mean_difference": -0.03, "mean_absolute_difference_as_percent_of_the_mean_size": 8.4, "mean_absolute_difference_in_changes_between_members_as_percent_of_their_mean_size": 10.5}}}]}